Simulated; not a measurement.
{"formula": "Cs2VAt5", "space_group": "Fmm2", "property": "relaxed structure and formation energy", "method": {"name": "r²SCAN+rVV10", "program": "our DFT code", "known_error": "On compounds with a large volume per atom in our tests, it missed measured formation enthalpies by 0.06 eV per atom and volumes by 1.7% on average."}, "notes": ["DFT took every step of the relaxation. No distortion of lower symmetry was looked for, except any that an order of spins or orbitals brings, so the crystal may be unstable against one.", "The values with spin–orbit coupling rest on a further run, with no atom moved and the spins started along c. All the others leave it out. In our tests on six compounds, our DFT code and VASP differed by 0.01 eV per atom on average in the coupling's effect on the formation energy.", "The hull is built from a list of measured and predicted phases of these elements, in the same method. Most of those were relaxed by a learned potential and then loosely by DFT, which in a few left the potential's cell as it was.", "A label such as At1 counts that element's sites, in the structure's order.", "The formation energy is relative to bcc Cs, bcc V and solid At₂ (a calculated form, as the solid has never been made).", "Our list of phases has no other structure of this formula, so none was compared.", "Nearly all the compounds of At from which the hull is built are copies of like elements' compounds, so a missing competing phase is likelier than usual.", "Spin–orbit coupling, left out unless a result names it, is strong in At. In our r²SCAN tests it raised four astatides' formation energies by 0.2 eV per At atom, lowered KAtF₄'s by as much, and narrowed the astatides' gaps by up to 0.9 eV.", "Astatine has no stable isotope, so this crystal is radioactive.", "Its gap is called direct or indirect in the zone of the magnetic cell, which is twice as large as the crystal's primitive cell and folds its bands.", "Without a U, the gap in r²SCAN+rVV10 of a compound with moments on an open d shell can be several times too narrow.", "With spin–orbit coupling a gap in r²SCAN+rVV10 is usually too narrow, so it needn't be nearer the real one than the gap without.", "r²SCAN+rVV10 can choose the wrong magnetic order, or give one to a crystal that really has none."], "caution": "Some of these results are doubtful; see the notes after them.", "values": {"formation_energy_eV_per_atom": -0.986, "energy_above_hull_meV_per_atom": 61, "band_gap_eV": 0.63, "gap_is_direct": true, "least_direct_gap_eV": 0.63, "density_g_per_cm3": 5.65, "volume_Å3_per_atom": 50.19, "magnetic_order": "antiferromagnetic", "kind_of_order_is_decided_in_this_method": true, "net_moment_μB_per_formula_unit": 0.0, "formation_energy_with_spin_orbit_eV_per_atom": -0.887, "band_gap_with_spin_orbit_eV": 0.45, "dimensions_of_bonding": 3, "is_polar": true, "nearest_neighbours_Å": {"V–At": 2.66, "Cs–At": 3.97}, "neighbours": {"Cs": "10 At at 3.97 to 4.33 Å", "V": "5 At (1 at 2.66, 2 at 2.79 and 2 at 2.89 Å) [VAt₅ square pyramid]", "At1": "1 V at 2.66 Å and 4 Cs at 4.33 Å", "At2": "1 V at 2.89 Å and 4 Cs (2 at 3.97 and 2 at 4.13 Å)", "At3": "1 V at 2.79 Å and 4 Cs (2 at 4.01 and 2 at 4.23 Å)"}, "lowest_mixture_of_other_formulas": [{"formula": "Cs3V2At9", "space_group": "P6_3/mmc", "share_of_atoms": 0.875, "formation_energy_eV_per_atom": -0.966, "structure_is_by_analogy": true}, {"formula": "CsAt", "space_group": "Pm-3m", "share_of_atoms": 0.125, "formation_energy_eV_per_atom": -1.614, "structure_is_by_analogy": true}], "energy_above_that_mixture_meV_per_atom": 61}, "structure": {"cell": {"a": 12.022, "b": 12.342, "c": 10.825}, "sites": [["Cs", "8b", 0.25, 0.25, 0], ["V", "4a", 0, 0, 0.2053], ["At", "4a", 0, 0, 0.9593], ["At", "8c", 0, 0.2325, 0.2392], ["At", "8d", 0.226, 0, 0.2656]], "relaxed_in": "r²SCAN+rVV10", "before_relaxation": {"source": "a guess, made by putting other elements into another crystal's structure, with its cell estimated from like compounds, by learned potentials and a fit to DFT's volumes", "space_group": "Fmm2", "cell": {"a": 12.329, "b": 12.904, "c": 11.109}, "sites": [["Cs", "8b", 0.25, 0.25, 0], ["V", "4a", 0, 0, 0.2176], ["At", "4a", 0, 0, 0.9806], ["At", "8c", 0, 0.2188, 0.2327], ["At", "8d", 0.2132, 0, 0.2947]]}}, "notes_on_the_results": {"notes": ["Spin–orbit coupling changes the gap by at most a third, and on average narrows the direct gaps by under a third of the least one, so the bands are taken not to be inverted by it. Its band edges weren't searched for again with spin–orbit coupling, so its gap with that may be too wide."]}, "run_times": {"relaxation_and_ground_state": ["Our DFT code, r²SCAN+rVV10 single point, 9 runs: from 40 s (8 atoms, 3×3×3 k-mesh, light settings) to 2.8 min (16 atoms, 16 k-points, spin-polarised, light settings) on 4 vCPUs (Intel Xeon), summing to 13 min.", "Our DFT code, r²SCAN+rVV10 single point, 2 runs (spin-polarised): 52 s (16 atoms, 16 k-points, light settings) and 69 s (8 atoms, 128 k-points) on 16 vCPUs (Intel Xeon).", "Our DFT code, r²SCAN+rVV10 relaxation, unconverged (8 atoms, 4×4×4 k-mesh, spin-polarised, 31 steps): 22 min on 16 vCPUs (Intel Xeon).", "Our DFT code, r²SCAN+rVV10 relaxation, 4 runs (spin-polarised): from 89 s (8 atoms, 4×4×4 k-mesh, 2 steps) to 8.7 min (8 atoms, 5×5×5 k-mesh, 11 steps) on 16 vCPUs (Intel Xeon), summing to 24 min.", "Our DFT code, r²SCAN+rVV10 single point with band energies, 3 runs (16 atoms, spin-polarised): from 87 s (16 k-points, bands at 10 k-points) to 5.8 min (64 k-points, bands at 58 k-points) on 16 vCPUs (Intel Xeon), summing to 10 min.", "Our DFT code, r²SCAN+rVV10+SOC single point with band energies (16 atoms, 16 k-points, bands at 10 k-points): 10 min on 16 vCPUs (Intel Xeon).", "Together these used 19 vCPU-hours."]}}